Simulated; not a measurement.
{"title": "Ordered monolayers of R–PO(OH)₂ (R = octyl) on bare NiAl(110)", "method": "Plane-wave PAW DFT in VASP 6.6.1, at 0 K with no vibrations. rev-vdW-DF2 relaxed the structures, and r²SCAN+rVV10, optB88-vdW and BEEF-vdW are single points on those. The three vdW-DFs use VASP's recommended PAW datasets at 500 eV, and r²SCAN+rVV10 harder ones at 600 eV. The single points have real-space projectors, a dipole correction and on a metal a finer mesh of k-points than the relaxations. Smearing is Gaussian, of 0.15 eV on a metal and otherwise 0.03, and energies are extrapolated to none. At each density, rigid molecules with extended chains were packed from random starts, the learned potential PET-MAD-S with D3 relaxed and varied the best of those, and DFT relaxed the lowest few. The free molecule is the lowest of up to four conformers, with its chain extended. Where a layer seemed to lie too high it had a further start, which was built from a like layer with another tail or on a like face, or came from a longer search on the potential.", "known_errors": "This kind of calculation missed our marks against measured monolayers, each of which was compared at its measured density, or else at the one with the lowest energy per molecule. For 33 layers the change of work function was off by 0.5 to 0.6 eV (69 to 87%, by the functional), mostly too negative, which is about as poor as guessing one value. Only 8 of those were measured from a clean face, and there rev-vdW-DF2 was off by 0.4 eV (56%). The tilts of 22 were off by 23° (109%), mostly too large. The thicknesses of 13 were off by 18%, and the densities of 18 by 19%, both mostly too small. The energies are unchecked. A second, harder search of 55 random layers found a packing over 0.1 eV lower for 3 of them, by up to 0.3 eV (16%). It moved their changes of work function, which depend strongly on the packing, by about 0.14 eV (12%) on average, and by up to 1.6 eV. Finer k-points moved 16 layers' energies by at most 0.02 eV (0.3% on average). The layer is a perfect crystal with at most three molecules in its cell, on a flat face. So small a cell can space the heads unevenly, which overstates a layer's crowding. A real layer has disordered chains, domains and pinholes, and may rebuild the face, as thiolates do on Cu, Ag and Au by binding adatoms. The search started from the stated form of the head, with acidic protons free to move, so another form may be lower. No barrier to forming the layer, or to its falling apart, was calculated. The energies leave out the entropy that a gas loses on binding, and any solvent, so they don't by themselves say which density forms. ", "face": {"name": "bare NiAl(110)", "made": "The slab was cut from the bulk crystal, with 4 atomic layers. The lowest 2 are held at the bulk's places. It keeps the lattice constants of r²SCAN+rVV10, and was relaxed again in each layer's own cell."}, "molecule": {"formula": "C₈H₁₉O₃P", "smiles": "OP(=O)(O)CCCCCCCC", "R": "octyl"}, "equation": "R–PO(OH)₂ → RPO₃* + H₂", "notation": "* marks what is on the face, and a negative energy is downhill from the clean face and the gas. A tilt is from the face's normal, and the thickness runs from the clean face's highest atom to each molecule's highest, both other than H, and is averaged over the cell's molecules. The change of work function is that of the vacuum level over the face, against that under the slab.", "layers": [{"molecules_per_nm²": 4.33, "area_per_molecule_Å²": 23.1, "molecules_in_the_cell": 1, "k_points": "9×9", "energy_of_the_equation_per_molecule_eV": {"rev-vdW-DF2": -2.75, "r²SCAN+rVV10": -2.79, "optB88-vdW": -3.23, "BEEF-vdW": -2.28}, "energy_per_area_in_rev-vdW-DF2_eV_per_nm²": -11.9, "change_of_work_function_eV": {"rev-vdW-DF2": -2.04, "r²SCAN+rVV10": -2.19, "optB88-vdW": -2.01, "BEEF-vdW": -1.94}, "work_function_of_the_clean_slab_eV": {"rev-vdW-DF2": 4.97, "r²SCAN+rVV10": 4.9, "optB88-vdW": 4.91, "BEEF-vdW": 4.93}, "tilt_of_each_tail_degrees": [41], "thickness_Å": 10.4, "gauche_bonds_within_the_cell's_tails": 0, "each_molecule's_bonds_to_the_face_Å": ["O–Al 1.89, O–Al 1.90, O–Al 1.91, O–Ni 2.08"], "packings_relaxed_with_the_potential": 76, "DFT's_other_packings_above_it_eV_per_molecule": [0.02, 0.02]}, {"molecules_per_nm²": 3.46, "area_per_molecule_Å²": 28.9, "molecules_in_the_cell": 2, "k_points": "4×8", "energy_of_the_equation_per_molecule_eV": {"rev-vdW-DF2": -3.42, "r²SCAN+rVV10": -3.46, "optB88-vdW": -3.94, "BEEF-vdW": -3.06}, "energy_per_area_in_rev-vdW-DF2_eV_per_nm²": -11.8, "change_of_work_function_eV": {"rev-vdW-DF2": -1.77, "r²SCAN+rVV10": -1.89, "optB88-vdW": -1.72, "BEEF-vdW": -1.68}, "work_function_of_the_clean_slab_eV": {"rev-vdW-DF2": 4.91, "r²SCAN+rVV10": 4.88, "optB88-vdW": 4.89, "BEEF-vdW": 4.91}, "tilt_of_each_tail_degrees": [50, 48], "thickness_Å": 9.8, "gauche_bonds_within_the_cell's_tails": 0, "each_molecule's_bonds_to_the_face_Å": ["O–Al 1.82, O–Al 1.88, O–Al 1.91, O–Al 2.07", "O–Al 1.82, O–Al 1.84, O–Al 1.88, O–Ni 2.28"], "packings_relaxed_with_the_potential": 80, "doubts": ["Some of these results are doubtful; see the notes after them."], "notes_on_the_results": {"doubts": ["The molecules have pulled 1 Al a cell out of the face, so they may go on to etch it."]}}], "between_the_densities": {"molecules_per_nm²_with_the_lowest_energy_per_molecule": {"rev-vdW-DF2": 3.46, "r²SCAN+rVV10": 3.46, "optB88-vdW": 3.46, "BEEF-vdW": 3.46}, "one_density_is_within_0.05_eV_of_the_lowest_in_every_method": true, "energy_of_each_added_molecule_eV": {"from 3.46 to 4.33 per nm²": {"rev-vdW-DF2": -0.1, "r²SCAN+rVV10": -0.1, "optB88-vdW": -0.4, "BEEF-vdW": 0.9}}, "note": "An added molecule's energy is a small difference between two layers, which magnifies their errors several times."}, "structure_of_one_layer": {"molecules_per_nm²": 4.33, "cell_Å": [[-2.857, 4.041, 0.0], [-2.857, -4.041, 0.0], [0.0, 0.0, 36.0]], "atoms_Å": ["Ni -2.86 2.02 1.00 held", "Al -4.29 0.00 1.00 held", "Ni 0.00 0.00 3.02 held", "Al -1.43 -2.02 3.02 held", "Ni -2.89 -2.03 5.16", "Al -1.42 -0.03 4.98", "Ni -2.89 -0.04 6.85", "Al -1.43 2.09 7.67", "Ni -2.86 -2.02 1.00 held", "Al -1.43 0.00 1.00 held", "Ni -2.86 0.00 3.02 held", "Al -1.43 2.02 3.02 held", "Ni -2.80 2.01 5.19", "Al -4.29 0.01 4.99", "Ni -0.01 -0.01 6.84", "Al -1.42 -2.09 7.23", "O -3.58 4.69 8.69", "P -3.33 3.40 9.53", "O -4.34 2.31 9.08", "O -1.89 2.88 9.34", "C -3.58 3.84 11.25", "C -5.04 4.07 11.65", "C -5.12 4.62 13.07", "C -6.53 4.79 13.62", "C -6.55 5.40 15.03", "C -7.95 5.57 15.61", "C -7.94 6.19 17.01", "C -9.34 6.37 17.60", "H -2.99 4.77 11.39", "H -3.11 3.06 11.87", "H -5.53 4.76 10.94", "H -5.60 3.12 11.57", "H -4.55 3.96 13.76", "H -4.59 5.60 13.11", "H -7.05 3.81 13.64", "H -7.13 5.43 12.94", "H -5.94 4.77 15.70", "H -6.04 6.38 15.00", "H -8.56 6.20 14.94", "H -8.45 4.59 15.65", "H -7.43 7.18 16.96", "H -7.33 5.57 17.69", "H -9.31 6.85 18.59", "H -9.98 6.99 16.94", "H -9.85 5.39 17.71"]}, "run_times": ["rev-vdW-DF2 relaxation of a molecule in VASP, with the learned potential PET-MAD-S choosing the steps, 4 runs (31 atoms): 406 to 775 s each on 32 vCPUs (AMD EPYC).", "single points of a molecule in VASP, in rev-vdW-DF2, optB88-vdW, BEEF-vdW (31 atoms): 419 s on 32 vCPUs (AMD EPYC).", "single points of a molecule in VASP, in r²SCAN+rVV10 (31 atoms): 472 s on 32 vCPUs (AMD EPYC).", "rev-vdW-DF2 relaxation of a molecule in VASP, with the learned potential PET-MAD-S choosing the steps (2 atoms): 160 s on 8 vCPUs (AMD EPYC).", "single points of a molecule in VASP, in rev-vdW-DF2, optB88-vdW, BEEF-vdW (2 atoms): 206 s on 8 vCPUs (AMD EPYC).", "single points of a molecule in VASP, in r²SCAN+rVV10 (2 atoms): 183 s on 8 vCPUs (AMD EPYC).", "search over packings with the learned potential PET-MAD-S and D3 (45 atoms): 261 s on 16 vCPUs (AMD EPYC).", "rev-vdW-DF2 relaxation in VASP, with the learned potential PET-MAD-S choosing the steps, 8 runs (16 to 45 atoms): 483 to 2,444 s each on 16 vCPUs (AMD EPYC, Intel Xeon).", "single points in VASP, in rev-vdW-DF2, optB88-vdW, BEEF-vdW, 3 runs (16 to 45 atoms): 1,271 to 2,320 s each on 16 vCPUs (AMD EPYC).", "single points in VASP, in r²SCAN+rVV10, 4 runs (16 to 98 atoms): 2,633 to 6,573 s each on 32 vCPUs (AMD EPYC, Intel Xeon).", "single points in VASP, in rev-vdW-DF2, with spin (45 atoms): 723 s on 16 vCPUs (AMD EPYC).", "search over packings with the learned potential PET-MAD-S and D3, 2 runs (98 atoms): 523 to 922 s each on 32 vCPUs (AMD EPYC).", "rev-vdW-DF2 relaxation in VASP, with the learned potential PET-MAD-S choosing the steps, 4 runs (98 atoms): 2,522 to 4,088 s each on 32 vCPUs (AMD EPYC, Intel Xeon).", "single points in VASP, in rev-vdW-DF2, optB88-vdW, BEEF-vdW (98 atoms): 2,516 s on 32 vCPUs (AMD EPYC).", "single points in VASP, in rev-vdW-DF2, with spin (98 atoms): 697 s on 32 vCPUs (AMD EPYC)."]}